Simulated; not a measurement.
{"material": "Cmcm YGe(111) on P6₃/mmc InSe(0001)", "family": "metals on semiconductors and insulators", "design": {"substrate": "InSe", "film": "YGe", "fit": 1}, "method": "One abrupt interface between two stoichiometric slabs in vacuum, at 0 K, with the film strained to the substrate. Indices are on the axes of each space group's standard setting. Each crystal was relaxed beforehand in r²SCAN+rVV10 in VASP. The learned potential PET-MAD ranked its faces and endings, and with D3 chose the arrangement, and but for magnetic metals and some other magnets set the film's thinning and inner displacements and each slab's far face, which DFT holds as they are. r²SCAN+rVV10 in our DFT code (PAW, 480 eV, dipole correction) relaxed up to 6 Å on each side of the interface, and the same atoms of each slab alone, for up to three pairs of endings. The values are those of the pair with the highest work of separation less the cost of its two cuts, which is the potential's less what the bare slabs gain in DFT. Band edges are those of the unstrained bulk crystals in HSE06, plus any spin–orbit shift from r²SCAN in VASP, lined up by the atoms' potentials in each slab's middle, and followed to the interface along any field there.", "check_against_measurements": {"summary": "The barriers were compared with published measurements on 249 pairs, whatever face was measured and with a pair's two barriers related by its measured gap, and were 0.45 eV off for electrons and 0.53 for holes (root mean square), with the largest misses on wide gaps. Their differences between two substrates under one metal beat predicting none, though for electrons only narrowly without the gaps of over 5 eV, but those between two metals on one substrate didn't: they were 0.44 eV off against 0.38, though 70% of those measured at 0.2 eV or more had the right sign. The works were compared with those of 62 pairs, mostly from liquid drops on ceramics or glass and then raised by 28% (the median by which the solid metals' calculated surface energies exceed their liquids' measured surface tensions), and were 0.76 J/m² too high on average, most of all on nitrides, SiC and diamond, and their differences were worse than predicting none (1.04 against 0.54 J/m²). The dipole is unchecked. Where two metals' barriers were calculated to differ by 0.65 eV or more, the measured difference was typically a third of that, so a ranking of metals is the calculation's, and may not hold in real contacts. The 25 electron barriers that were calculated at 0.6 eV or less, with 1.5 eV or more for holes, were 0.5 eV too low on average. About a fifth of the library was added after this comparison: most of its magnets, ordered alloys and semimetals, every crystal of over 24 atoms, and those with Pr, Nd or a noble gas. Eleven electron barriers with those metals, seven of them Cr's, were then 0.77 eV off, or 0.43 without Cr on BN, which was 2.2 eV too low. Three more were stopped unfinished.", "properties": {"electron barrier": {"bar": "missed, with an error in a change of substrate of 0.63 eV, against a bar of 0.40 and 1.31 for predicting no change", "least_change_taken_as_resolved": "0.65 eV"}, "hole barrier": {"bar": "missed, with an error in a change of substrate of 0.80 eV, against a bar of 0.40 and 1.71 for predicting no change", "least_change_taken_as_resolved": "0.8 eV"}}, "failed": {"a barrier's change between two metals on one substrate": "an error of 0.44 eV, against a bar of 0.40 and 0.38 for predicting no change", "work of separation": "an error in a change of 1.04 J/m², against a bar of 0.45 and 0.54 for predicting no change"}}, "known_limit": "Against measurements of liquid metals on crystals with a gap, this method's works of separation did worse than predicting no change. They are those of ideal, clean faces, and can be many times the measured ones, above all on diamond, SiC and nitrides.", "warnings": ["Nothing tests how far the two crystals would react in time, or whether this interface could be grown. Other faces, endings or oxygen contents can give very different values."], "caution": "Some of these results are doubtful; see the notes after them.", "substrate": {"formula": "InSe", "space_group": "P6_3/mmc", "lattice_lengths_A": [4.026, 4.026, 16.911], "face": "(0001)", "cells_in_the_ending": 1, "outer_planes_before_relaxing": "Se, In at 1.3 Å", "on_the_relaxed_bare_face": "each element's outermost atom lies at a depth of 0.0 Å for Se and 1.3 Å for In", "hse06_gap_eV": 1.12, "r2scan_rvv10_gap_without_spin_orbit_coupling_eV": 0.81, "spin_orbit_coupling_included": true, "bare_ionisation_energy_eV": 5.69, "bare_electron_affinity_eV": 4.57}, "film": {"formula": "YGe", "space_group": "Cmcm", "lattice_lengths_A": [4.276, 10.685, 3.942], "face": "(111)", "cells_in_the_ending": 1, "outer_planes_before_relaxing": "YGe, YGe at 0.8 Å, YGe at 2.9 Å", "on_the_relaxed_bare_face": "each element's outermost atom lies at a depth of 0.0 Å for Ge and 0.3 Å for Y", "note": "The lattice lengths are the unstrained crystal's, and the bare levels the strained film's.", "bare_work_function_eV": 3.76}, "fit": "3 cells of YGe(111) on 7 of InSe(0001), with [11-2] along [1-100], in 98.2 Å² and 144 atoms; the film is strained by +1.9% and −0.2% in the plane and −0.1% along its normal", "values": {"electron_barrier_eV": -0.31, "hole_barrier_eV": 1.43, "work_of_separation_J_per_m2": 0.54, "shortest_distance_across_A": 2.92, "interface_dipole_eV": -0.5}, "standard_errors": {"electron_barrier_eV": 0.31, "hole_barrier_eV": 0.31, "interface_dipole_eV": 0.31}, "definitions": {"electron_barrier_eV": "The substrate's conduction edge less the Fermi level.", "hole_barrier_eV": "The Fermi level less the substrate's valence edge.", "work_of_separation_J_per_m2": "The energy to part the interface into two relaxed slabs, with the film still strained.", "shortest_distance_across_A": "The shortest distance between an atom of the substrate and one of the film.", "interface_dipole_eV": "How far joining raises the film's levels against the substrate's, from where a common vacuum level puts them.", "standard_errors": "Rough allowances for tied endings, a field in a slab, charge in r²SCAN's bands or a semimetal's gap on the k-mesh. They aren't statistical, and leave out the method's own error."}, "search": ["the learned potential PET-MAD, with D3's dispersion, relaxed 32 placings, and has a work of separation of 0.72 J/m² for this one", "InSe ends, before relaxing and in one cell of its face, in Se, In at 1.3 Å", "YGe ends, before relaxing and in one cell of its face, in YGe, YGe at 0.8 Å, YGe at 2.9 Å"], "other_endings": [], "bonding": "shortest distance across 2.92 Å (Y–Se, the film's atom first); contacts within 1.17 times their covalent radii and 0.7 Å of both atoms' shortest: Y–Se 7.1 per nm² at 2.92–3.61 Å", "structure": {"cell_A": [[0.0, 6.973, 0.0], [-14.09, -3.486, 0.0], [0.0, 0.0, 50.4]], "symbols": "Se In In Se Se In In Se Se In In Se Se In In Se Se In In Se Se In In Se Se In In Se Se In In Se Se In In Se Se In In Se Se In In Se Se In In Se Se In In Se Se In In Se Se In In Se Se In In Se Se In In Se Se In In Se Se In In Se Se In In Se Se In In Se Ge Y Y Ge Ge Y Y Ge Ge Y Y Ge Ge Y Y Ge Ge Y Y Ge Ge Y Y Ge Ge Y Y Ge Ge Y Y Ge Ge Y Y Ge Ge Y Y Ge Ge Y Y Ge Ge Y Y Ge Ge Y Y Ge Ge Y Y Ge Ge Y Y Ge", "substrate_atoms": 84, "positions_from_the_learned_potential_A": [[-12.07, 2.33, 6.71], [-10.06, 1.17, 7.98], [-10.06, 1.16, 10.78], [-12.08, 2.32, 12.05], [-10.06, 1.16, 15.18], [-12.08, 2.32, 16.45], [-12.08, 2.32, 19.24], [-10.06, 1.16, 20.5], [-12.08, 2.32, 23.63], [-10.05, 1.17, 24.86], [-9.97, 1.13, 27.66], [-11.98, 2.21, 29.0], [-8.04, 2.33, 6.71], [-6.03, 1.17, 7.98], [-6.04, 1.16, 10.78], [-8.05, 2.32, 12.05], [-6.04, 1.16, 15.18], [-8.05, 2.32, 16.45], [-8.05, 2.32, 19.24], [-6.04, 1.16, 20.5], [-8.05, 2.32, 23.63], [-6.06, 1.16, 24.87], [-6.12, 1.01, 27.67], [-8.01, 2.32, 29.17], [-10.06, -1.16, 6.71], [-8.05, 4.66, 7.98], [-8.05, 4.65, 10.78], [-10.06, -1.16, 12.05], [-8.05, 4.65, 15.18], [-10.06, -1.16, 16.45], [-10.06, -1.16, 19.24], [-8.05, 4.65, 20.5], [-10.06, -1.16, 23.63], [-8.04, 4.66, 24.91], [-7.92, 4.58, 27.76], [-10.06, -1.24, 28.91], [-4.02, 2.33, 6.71], [-2.01, 1.17, 7.98], [-2.01, 1.16, 10.78], [-4.03, 2.32, 12.05], [-2.01, 1.16, 15.18], [-4.03, 2.32, 16.45], [-4.03, 2.32, 19.24], [-2.01, 1.16, 20.5], [-4.03, 2.32, 23.63], [-2.01, 1.17, 24.88], [-2.0, 1.2, 27.71], [-4.15, 2.24, 28.97], [-6.03, -1.16, 6.71], [-4.02, 4.66, 7.98], [-4.03, 4.65, 10.78], [-6.04, -1.16, 12.05], [-4.03, 4.65, 15.18], [-6.04, -1.16, 16.45], [-6.04, -1.16, 19.24], [-4.03, 4.65, 20.5], [-6.04, -1.16, 23.63], [-4.03, 4.65, 24.89], [-4.04, 4.59, 27.71], [-5.93, -1.23, 29.19], [-14.08, -1.16, 6.71], [-12.07, -2.32, 7.98], [-12.08, -2.32, 10.78], [0.0, 2.32, 12.05], [-12.08, -2.32, 15.18], [0.0, 2.32, 16.45], [0.0, 2.32, 19.24], [-12.08, -2.32, 20.5], [0.0, 2.32, 23.63], [-12.09, -2.32, 24.9], [-12.14, -2.43, 27.72], [-0.02, 2.32, 29.13], [-2.01, 5.82, 6.71], [-14.08, 1.17, 7.98], [0.0, 4.65, 10.78], [-2.01, 5.81, 12.05], [0.0, 4.65, 15.18], [-2.01, 5.81, 16.45], [-2.01, 5.81, 19.24], [0.0, 4.65, 20.5], [-2.01, 5.81, 23.63], [-0.0, 4.64, 24.87], [-13.98, 1.07, 27.66], [-1.93, 5.8, 28.91], [-5.31, 2.76, 43.69], [-2.55, 4.08, 43.43], [-3.37, 0.56, 42.87], [-5.32, 5.23, 42.89], [-3.45, 5.0, 40.84], [-5.44, 2.8, 40.71], [-6.35, -0.77, 40.11], [-3.66, 0.53, 39.96], [-6.44, 3.72, 38.08], [-3.76, 5.01, 37.93], [-4.67, 1.44, 37.31], [-6.68, -0.76, 37.15], [-4.79, -1.03, 35.24], [-6.77, 3.73, 35.12], [-2.99, 3.66, 34.57], [-4.97, 1.45, 34.33], [-7.85, 4.69, 32.43], [-5.11, -1.06, 32.25], [-1.21, 5.89, 31.71], [-3.14, 3.74, 31.69], [-0.61, 6.24, 43.69], [-11.95, -2.89, 43.43], [-12.76, 0.56, 42.87], [-0.62, 1.75, 42.89], [-12.85, -1.97, 40.84], [-0.74, 6.28, 40.71], [-1.66, 2.71, 40.11], [-13.06, 0.53, 39.96], [-1.74, 0.23, 38.08], [-13.15, -1.96, 37.93], [-14.06, 1.44, 37.31], [-1.99, 2.73, 37.15], [-0.09, 2.46, 35.26], [-2.08, 0.25, 35.13], [-12.39, 3.67, 34.58], [-0.26, 4.93, 34.38], [-3.15, 1.22, 32.41], [-0.4, 2.45, 32.25], [-10.6, -1.08, 31.73], [-12.58, 3.74, 31.72], [-10.0, -0.73, 43.69], [-7.25, 0.59, 43.43], [-8.07, 4.04, 42.87], [-10.02, 1.75, 42.89], [-8.15, 1.52, 40.84], [-10.14, -0.69, 40.71], [-11.05, 2.71, 40.11], [-8.36, 4.01, 39.96], [-11.14, 0.23, 38.08], [-8.45, 1.53, 37.93], [-9.37, -2.05, 37.31], [-11.38, 2.73, 37.15], [-9.47, 2.45, 35.26], [-11.47, 0.25, 35.14], [-7.69, 0.17, 34.56], [-9.65, -2.05, 34.38], [-12.55, 1.24, 32.44], [-9.79, 2.45, 32.28], [-5.86, 2.4, 31.54], [-7.9, 0.21, 31.68]], "relaxed_positions_A": [[-12.07, 2.33, 6.71], [-10.06, 1.17, 7.98], [-10.06, 1.16, 10.78], [-12.08, 2.32, 12.05], [-10.06, 1.16, 15.18], [-12.08, 2.32, 16.45], [-12.08, 2.32, 19.24], [-10.06, 1.16, 20.5], [-12.08, 2.32, 23.63], [-10.04, 1.16, 24.87], [-9.99, 1.13, 27.66], [-12.0, 2.23, 28.96], [-8.04, 2.33, 6.71], [-6.03, 1.17, 7.98], [-6.04, 1.16, 10.78], [-8.05, 2.32, 12.05], [-6.04, 1.16, 15.18], [-8.05, 2.32, 16.45], [-8.05, 2.32, 19.24], [-6.04, 1.16, 20.5], [-8.05, 2.32, 23.63], [-6.06, 1.16, 24.89], [-6.16, 0.96, 27.67], [-8.03, 2.31, 29.16], [-10.06, -1.16, 6.71], [-8.05, 4.66, 7.98], [-8.05, 4.65, 10.78], [-10.06, -1.16, 12.05], [-8.05, 4.65, 15.18], [-10.06, -1.16, 16.45], [-10.06, -1.16, 19.24], [-8.05, 4.65, 20.5], [-10.06, -1.16, 23.63], [-8.04, 4.66, 24.92], [-7.94, 4.57, 27.76], [-10.09, -1.23, 28.89], [-4.02, 2.33, 6.71], [-2.01, 1.17, 7.98], [-2.01, 1.16, 10.78], [-4.03, 2.32, 12.05], [-2.01, 1.16, 15.18], [-4.03, 2.32, 16.45], [-4.03, 2.32, 19.24], [-2.01, 1.16, 20.5], [-4.03, 2.32, 23.63], [-2.02, 1.17, 24.89], [-2.02, 1.18, 27.7], [-4.18, 2.22, 28.92], [-6.03, -1.16, 6.71], [-4.02, 4.66, 7.98], [-4.03, 4.65, 10.78], [-6.04, -1.16, 12.05], [-4.03, 4.65, 15.18], [-6.04, -1.16, 16.45], [-6.04, -1.16, 19.24], [-4.03, 4.65, 20.5], [-6.04, -1.16, 23.63], [-4.02, 4.65, 24.9], [-4.09, 4.58, 27.7], [-5.95, -1.27, 29.22], [-14.08, -1.16, 6.71], [-12.07, -2.32, 7.98], [-12.08, -2.32, 10.78], [0.0, 2.32, 12.05], [-12.08, -2.32, 15.18], [0.0, 2.32, 16.45], [0.0, 2.32, 19.24], [-12.08, -2.32, 20.5], [0.0, 2.32, 23.63], [-12.09, -2.32, 24.9], [-12.16, -2.42, 27.7], [-0.03, 2.29, 29.1], [-2.01, 5.82, 6.71], [-14.08, 1.17, 7.98], [0.0, 4.65, 10.78], [-2.01, 5.81, 12.05], [0.0, 4.65, 15.18], [-2.01, 5.81, 16.45], [-2.01, 5.81, 19.24], [0.0, 4.65, 20.5], [-2.01, 5.81, 23.63], [-0.0, 4.64, 24.88], [-13.99, 1.05, 27.66], [-1.95, 5.77, 28.88], [-5.31, 2.76, 43.68], [-2.56, 4.08, 43.43], [-3.37, 0.56, 42.87], [-5.32, 5.24, 42.89], [-3.46, 5.01, 40.84], [-5.44, 2.8, 40.71], [-6.36, -0.77, 40.11], [-3.66, 0.53, 39.95], [-6.44, 3.72, 38.08], [-3.76, 5.02, 37.93], [-4.67, 1.44, 37.3], [-6.69, -0.75, 37.15], [-4.79, -1.02, 35.26], [-6.77, 3.74, 35.11], [-3.0, 3.67, 34.55], [-4.99, 1.48, 34.35], [-7.83, 4.7, 32.42], [-5.11, -1.06, 32.29], [-1.23, 5.89, 31.74], [-3.11, 3.68, 31.66], [-0.61, 6.25, 43.68], [-11.95, -2.89, 43.43], [-12.77, 0.56, 42.87], [-0.63, 1.75, 42.89], [-12.85, -1.97, 40.84], [-0.75, 6.29, 40.71], [-1.66, 2.72, 40.11], [-13.06, 0.53, 39.95], [-1.75, 0.24, 38.08], [-13.15, -1.95, 37.93], [-14.07, 1.44, 37.3], [-1.99, 2.74, 37.15], [-0.1, 2.46, 35.26], [-2.09, 0.26, 35.12], [-12.39, 3.67, 34.57], [-0.28, 4.95, 34.39], [-3.13, 1.21, 32.38], [-0.38, 2.44, 32.27], [-10.59, -1.08, 31.76], [-12.57, 3.71, 31.68], [-10.01, -0.72, 43.68], [-7.25, 0.6, 43.43], [-8.07, 4.05, 42.87], [-10.02, 1.75, 42.89], [-8.15, 1.52, 40.84], [-10.14, -0.69, 40.71], [-11.05, 2.72, 40.11], [-8.36, 4.02, 39.95], [-11.14, 0.24, 38.08], [-8.46, 1.53, 37.93], [-9.37, -2.04, 37.3], [-11.38, 2.74, 37.15], [-9.48, 2.45, 35.27], [-11.48, 0.26, 35.13], [-7.69, 0.18, 34.55], [-9.67, -2.03, 34.39], [-12.53, 1.23, 32.42], [-9.77, 2.45, 32.32], [-5.87, 2.4, 31.6], [-7.89, 0.19, 31.65]], "largest_force_eV_per_A": 0.033}, "notes_on_the_results": {"warnings": ["The Fermi level has reached r²SCAN's own conduction band, whose carriers hold it back, so the barriers are less sure. The edges are read just behind the relaxed atoms.", "A negative barrier's size isn't reliable, since the edges were corrected after the charge had settled, and the k-mesh misses the band's extremum. It means that there is little or no barrier, and that the other is about the gap."]}, "run_times": ["structure search with the learned potential PET-MAD and D3 (144 atoms): 155 s on 16 vCPUs (AMD EPYC).", "r²SCAN+rVV10 potentials and edges of a bulk crystal in our DFT code (8 atoms): 8 s on 16 vCPUs (Intel Xeon).", "HSE06 band edges of a bulk crystal in our DFT code (8 atoms): 14 s on 16 vCPUs (Intel Xeon).", "r²SCAN+rVV10 relaxation of a slab in our DFT code, 3 runs (60 to 144 atoms): 45 to 1,813 s each on 16 vCPUs (AMD EPYC, Intel Xeon).", "r²SCAN+rVV10 single point of a slab in our DFT code (144 atoms): 270 s on 60 vCPUs (Intel Xeon).", "r²SCAN+rVV10 single point of a slab in our DFT code, 2 runs (60 to 84 atoms): 63 to 72 s each on 16 vCPUs (AMD EPYC, Intel Xeon)."]}